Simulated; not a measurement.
{"formula": "Ba3Rh2ZrO9", "space_group": "P6_3/mmc", "property": "a calculation that gave no result", "of": {"calculation": "the phonons' Boltzmann equation", "settings": {"functional": "r2SCAN", "temperature": 300, "grain": 100}}, "method": {"name": "the phonons' Boltzmann equation, for the crystal as relaxed in r²SCAN", "program": "dft"}, "notes": ["The remaining notes are on the crystal's structure and ground state.", "Without a U, r²SCAN can turn an insulating oxide or halide with moments into a metal.", "r²SCAN can give a metal moments that are too large, or that the real one lacks, and can choose the wrong order."], "caution": "The crystal's structure or ground state is in some doubt; see the notes after the results.", "structure": {"cell": {"a": 5.799, "c": 14.375}, "sites": [["Ba", "2b", 0, 0, 0.25], ["Ba", "4f", "1/3", "2/3", 0.0928], ["Rh", "4f", "1/3", "2/3", 0.6606], ["Zr", "2a", 0, 0, 0], ["O", "6h", 0.5131, 0.0262, 0.25], ["O", "12k", 0.1696, 0.3392, 0.5826]], "relaxed_in": "r²SCAN", "starting_structure": "a guess, made by putting other elements into another crystal's structure, and relaxing or resizing it with learned potentials"}, "ground_state": {"method": "r²SCAN", "program": "dft", "energy_above_hull_meV_per_atom": 0, "magnetic_order": "ferromagnetic"}, "notes_on_the_results": {"notes": ["The conductivity isn't settled, since in 4 of the 22 pairs of displaced supercells the electrons settled with other magnetic moments than the crystal's at rest. The supercells have other k-points and another smearing than the ground state, which can change a metal's moments too.", "The remaining notes are on the crystal's structure and ground state.", "The Rh ions lie on a symmetry axis and, by a rough count from the net moment, may have their d level partly filled, and no run started from a Jahn–Teller distortion that alternates from ion to ion. So r²SCAN could have missed a gap that needs such a distortion, or an order of the orbitals or charges.", "The ground state's Fermi level lies about 0.5 eV below a gap of about 1.6 eV, with 4 holes between them for every 30 atoms.", "The ground state leaves out spin–orbit coupling, which is strong on Rh, and can change or remove the moments, and with them the order and any gap."]}, "run_times": {"this_calculation": ["Drawing of randomly displaced supercells: 3 s on 4 vCPUs (AMD EPYC).", "r²SCAN single point, 48 runs (spin-polarised): from 58 s (90 atoms, 18 k-points) to 11 min (150 atoms, 36 k-points) on 16 vCPUs (AMD EPYC), summing to 2.9 h.", "Together these used 47 vCPU-hours."]}}